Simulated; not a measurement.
{"formula": "Sr5Cu2N4", "space_group": "P4/ncc", "property": "band gap", "method": {"name": "HSE06, without phonons or spin–orbit coupling, but for the values that name the coupling", "program": "dft", "known_error": "In our tests on 80 compounds of Cu or Ag, HSE06 missed the measured gap by 0.35 eV on average, and was usually too narrow."}, "notes": ["The change that spin–orbit coupling makes to the gap is from HSE06 made self-consistent with it."], "values": {"band_gap_eV": 0.77, "gap_type": "direct", "valence_top_at": "Γ", "conduction_bottom_at": "Γ", "least_direct_gap_eV": 0.77, "band_gap_with_spin_orbit_eV": 0.75, "least_direct_gap_with_spin_orbit_eV": 0.75}, "structure": {"origin_choice": 2, "cell": {"a": 8.604, "c": 12.569}, "sites": [["Sr", "4c", 0.25, 0.25, 0.1453], ["Sr", "16g", 0.0765, 0.6329, 0.0942], ["Cu", "8f", 0.0923, 0.9077, 0.25], ["N", "16g", 0.0504, 0.6402, 0.8907]], "relaxed_in": "r²SCAN", "starting_structure": "a guess, made by putting other elements into another crystal's structure, and relaxing or resizing it with learned potentials"}, "ground_state": {"method": "r²SCAN", "program": "dft", "energy_above_hull_meV_per_atom": 9, "band_gap_eV": 0.19, "magnetic_order": "none"}, "run_times": {"this_property": ["HSE06 single point with band energies, 4 runs (44 atoms): from 32 s (4 k-points, bands at 3 k-points) to 56 s (8 k-points, bands at 5 k-points) on 32 vCPUs (AMD EPYC), summing to 2.9 min.", "HSE06 single point, 2 runs (44 atoms): 20 s (4 k-points) and 32 s (8 k-points) on 32 vCPUs (AMD EPYC).", "r²SCAN+SOC single point with band energies (44 atoms, 18 k-points, with a search for the band edges over many further k-points): 71 s on 16 vCPUs (AMD EPYC).", "HSE06+SOC single point with band energies, 2 runs (44 atoms, 4 k-points): 1.9 min (bands at 1 k-point) and 3.7 min (bands at 3 k-points) on 32 vCPUs (AMD EPYC).", "Together these used 5.3 vCPU-hours."]}}